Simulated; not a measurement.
{"property": "local vibrational modes of a defect", "host": "Hf₀.₅Zr₀.₅O₂ in hafnia's polar orthorhombic form, with Hf and Zr in alternate (001) planes", "formula": "HfZrO4", "defect": "an interstitial H paired with an interstitial O", "symbol": "H_i–O_i", "charge": "-1", "space_group_of_the_host": "Pc", "series": ["Local modes of an interstitial H paired with another defect, in Hf₀.₅Zr₀.₅O₂ in hafnia's polar orthorhombic form, with Hf and Zr in alternate (001) planes", "Local modes of H_i–O_i in Hf₀.₅Zr₀.₅O₂ in hafnia's polar orthorhombic form, with Hf and Zr in alternate (001) planes, by charge", "Local modes of H_i–O_i(-1) across hosts"], "method": "Every value is calculated by DFT, and not measured, in the plane-wave PAW program VASP 6.6.1, and is in the meta-GGA r²SCAN unless it's under another method's name. The cell has 96 sites, on the lattice of r²SCAN in our DFT code, with one mean-value k-point, a cutoff of 500 eV and the PAW files H_GW, Hf_sv_GW, O_GW_new and Zr_sv_GW. Its charge has a uniform background, and its forces no correction for that. Each run began with a rough one in PBEsol, from neutral atoms, whose mismatch in charge can set off a BRMIX warning there. The form and spin that it starts from were the lowest at this charge in HSE06, in a search of many sites, shapes and spins in our DFT code, on an earlier build, in which this charge is stable for some Fermi levels. That leaves out states whose carrier spreads into the host's bands. Such a search misses a lower form in about 4% of cases. r²SCAN relaxed that start, and moved each light atom (H#2 and O#1) by ±0.02 Å along three axes. The other force constants began as the perfect supercell's in r²SCAN, with guessed springs for new bonds. Those that a local mode needs were then calculated, by further moves along it, until at least 95% of it lay along calculated moves. That analysis is by our own code. To compare methods, the screened hybrid HSE06 and the GGAs PBEsol and RPBE were each set to relax the defect in that cell, and to move it there along the highest of those modes, up to three (only the highest of a degenerate set), allowing for a small change in their shape. All keep that one lattice. Each method's own would change its values. A stretch's anharmonic levels solve Schrödinger's equation on r²SCAN's curve along that mode alone. That leaves out its coupling to bends, rotation and the neighbours' own motion, which matters most for H between two atoms or in a strong hydrogen bond. There is no dispersion term, spin–orbit coupling, temperature or zero-point expansion of the lattice.", "lab_check": "For modes of H, r²SCAN passed a check against 43 measured lines, mostly stretches, in Si, Ge, III–V and II–VI compounds and oxides. Taking the anharmonic fundamental where one is given, it was 3.3% off on average and 12% at worst, and its changes between defects in one host were 15% off, with the right sign in all 61 that were over 3%. Ten of those stretches have only a harmonic value, which was 5% too high on average. With the same anharmonic shifts, HSE06 was about 4% off (mostly too high), PBEsol 6% (mostly too low) and RPBE 3%. For modes of heavier atoms, r²SCAN passed a check against 45 measured lines in semiconductors, with none in an oxide. It found no mode for one. Its harmonic values of the rest were 2.0% off on average and 9% at worst, and its changes between defects in one host were 8% off, with the right sign in 269 of the 270 that were over 3%. HSE06 was about 2% off, and PBEsol and RPBE 3 to 4% too low. Over both H and heavier atoms, 45 isotope shifts were 4.6% off. Most of the measured lines were read in abstracts, reviews and tables, and no mode in a gap of the host's bands was among them.", "known_error": "In 95 defects in oxides, nitrides and other crystals with wide gaps, a cell of about twice this size changed local modes by 0.5% on average and 2.6% at most, but for one that relaxed otherwise. A 2×2×2 k-mesh changed those of about 120 defects by 0.2% on average and 3% at most. Harder PAW files at 950 eV changed 115 defects' modes by 0.5% on average and 7% at most. Moving every atom changed three defects' by at most 0.2%. A mode near a band's edge can count as local in one cell and not in another, and one can be missed if it's weakly localised, above all in a gap, or if it lies mostly on a displaced neighbour. Under 1,000 cm⁻¹ HSE06's values, which come from its forces, are now and then rough. ", "definitions": "A local mode here lies outside the perfect crystal's phonon bands (over 1% above their top, or in a gap and 2.5% clear of them), and has at least 30% of its kinetic energy on the light atoms and their neighbours. The defect's other atoms may have modes of their own, which are given apart, and only where they were calculated and lie over 2% above the bands. The point group is that of the atoms within about 3 Å of the defect, to 0.05 Å. Modes that it makes degenerate are given as one, at their mean, since the cell's shape and its k-points can split them, and can lower the point group too. Wavenumbers are harmonic unless they're called anharmonic, and are for each element's commonest isotope. Whether a mode shows in infrared absorption or Raman scattering isn't calculated. A light atom's force constants and own wavenumbers are with every other atom held, along its three principal axes, and aren't lines of a spectrum. Its quartiles are those of the wavenumbers among which its kinetic energy along that axis is shared once all atoms move. Inside the host's bands these are rough, since they rest mostly on the perfect crystal's force constants, and are no sharp lines. A small v is a vacancy.", "notes": ["The partly guessed force constants suggest a further mode above the host's bands, on the defect's other atoms. It wasn't calculated, and may be false."], "structure_in_r²SCAN": {"shape": "One O lies between the sites, with 1 H at 0.98 Å, 1 Hf at 2.13 Å, 2 Zr at 2.26 to 2.34 Å and 5 O at 2.35 to 2.73 Å. One O lies between the sites, with 2 Hf at 2.05 to 2.07 Å, 1 Zr at 2.17 Å and 4 O at 2.35 to 2.49 Å. One H lies between the sites, with 1 O at 0.98 Å. A 3-fold site of O is empty, 1.21 Å from the O, 1.20 Å from the O and 2.11 Å from the H.", "point_group": "C1", "atoms_Å": {"O#1": "0.000 0.000 0.000", "H#2": "0.492 0.394 -0.757", "O#3": "1.514 -0.200 -1.842", "Hf#4": "0.929 0.699 1.782", "Zr#5": "0.551 -1.899 -1.089", "Zr#6": "-2.013 0.809 -0.874", "O#7": "0.183 -1.196 2.016", "O#8": "-1.251 -0.886 -1.825", "O#9": "-0.948 2.199 0.214"}, "largest_force_left_eV/Å": 0.009}, "electrons_in_r²SCAN": {"net_spin_μB": 0, "least_gap_within_one_spin_at_the_k_point_eV": 4.37, "energies_of_other_net_spins_above_it_unrelaxed_eV": {"2 μB": 4.53}}, "top_of_the_host's_phonon_bands_in_r²SCAN": "784 cm⁻¹, from the force constants of a perfect cell of 144 sites. Those lack the long-range field of the longest longitudinal optical waves, which may lie higher, or in a gap. Without that field a gap among the optical bands can also close, and a mode in it then isn't listed.", "local_modes": [{"r²SCAN_wavenumber_cm⁻¹": 3271, "degeneracy": 1, "lies": "317% above the host's phonon bands", "motion": "It mainly stretches O#1–H#2.", "shares_of_its_kinetic_energy": {"H#2": 0.94, "O#1": 0.06}, "moves_for_a_longest_of_1": {"O#1": "-0.03 -0.03 0.05", "H#2": "0.47 0.48 -0.74"}, "changes_of_bonds_with_those_moves": {"O#1–H#2": 1.06, "H#2–Zr#5": 0.36, "H#2–Zr#6": 0.35}, "isotopes_in_r²SCAN": [{"change": "D in place of H at H#2", "wavenumber_cm⁻¹": 2380, "shift_cm⁻¹": -891.0, "ratio_of_H's_to_D's": 1.374}, {"change": "¹⁸O in place of ¹⁶O at O#1", "wavenumber_cm⁻¹": 3261, "shift_cm⁻¹": -10.3}], "anharmonic_in_r²SCAN": {"fundamental_cm⁻¹": "not given, as the stretch pulls on the neighbours too hard for one coordinate to describe it, which makes its harmonic value rough too", "change_in_O#1–H#2_in_Å_and_energy_in_eV": ["-0.264 2.888", "-0.132 0.473", "0.000 0.000", "0.132 0.235", "0.264 0.679", "0.396 1.126", "0.529 1.509"]}, "by_method_cm⁻¹": {"r²SCAN": 3271, "HSE06": 3400, "PBEsol": 2949, "RPBE": 3116}, "methods'_range_as_%_of_their_mean": 14.1}, {"r²SCAN_wavenumber_cm⁻¹": 1102, "degeneracy": 1, "lies": "41% above the host's phonon bands", "motion": "H#2 moves across its bond to O#1: a bend, or wag.", "shares_of_its_kinetic_energy": {"H#2": 0.94, "O#1": 0.05}, "moves_for_a_longest_of_1": {"O#1": "-0.02 -0.03 -0.05", "H#2": "0.49 0.57 0.66"}, "changes_of_bonds_with_those_moves": {"H#2–Zr#5": 0.65, "H#2–Zr#6": 0.42}, "isotopes_in_r²SCAN": [{"change": "D in place of H at H#2", "no_value": "It then mixes with other modes, or no longer counts as local."}, {"change": "¹⁸O in place of ¹⁶O at O#1", "wavenumber_cm⁻¹": 1099, "shift_cm⁻¹": -2.7}], "by_method_cm⁻¹": {"r²SCAN": 1102, "HSE06": 1101, "PBEsol": 1103, "RPBE": 1100}, "methods'_range_as_%_of_their_mean": 0.3}, {"r²SCAN_wavenumber_cm⁻¹": 916, "degeneracy": 1, "lies": "17% above the host's phonon bands", "motion": "H#2 moves across its bond to O#1: a bend, or wag.", "shares_of_its_kinetic_energy": {"H#2": 0.88, "O#1": 0.03}, "moves_for_a_longest_of_1": {"H#2": "0.74 -0.67 0.07"}, "changes_of_bonds_with_those_moves": {"H#2–Zr#5": -0.68, "H#2–Zr#6": 0.85}, "isotopes_in_r²SCAN": [{"change": "D in place of H at H#2", "no_value": "It then mixes with other modes, or no longer counts as local."}, {"change": "¹⁸O in place of ¹⁶O at O#1", "wavenumber_cm⁻¹": 914, "shift_cm⁻¹": -1.4}], "by_method_cm⁻¹": {"r²SCAN": 916, "HSE06": 920, "PBEsol": 926, "RPBE": 902}, "methods'_range_as_%_of_their_mean": 2.6}], "light_atoms_in_r²SCAN": [{"atom": "H#2", "neighbours_Å": {"O#1": 0.985, "Zr#5": 2.317, "Zr#6": 2.541}, "nearest_N_O_or_F_that_it_faces": "O#3, at 1.61 Å from it and 2.39 Å from O#1, with an angle of 134° at the H", "principal_axes": [{"axis": "-0.47 -0.48 0.74", "force_constant_eV/Å²": 37.4, "own_wavenumber_cm⁻¹": 3179, "quartiles_cm⁻¹": [3270, 3270, 3270]}, {"axis": "0.49 0.55 0.67", "force_constant_eV/Å²": 4.3, "own_wavenumber_cm⁻¹": 1077, "quartiles_cm⁻¹": [1100, 1100, 1100]}, {"axis": "-0.73 0.68 -0.02", "force_constant_eV/Å²": 2.87, "own_wavenumber_cm⁻¹": 880, "quartiles_cm⁻¹": [920, 920, 920]}], "harmonic_zero_point_energy_saved_by_D_meV": 91}, {"atom": "O#1", "neighbours_Å": {"H#2": 0.985, "Hf#4": 2.128, "Zr#5": 2.257, "Zr#6": 2.339, "O#7": 2.351, "O#8": 2.384, "O#3": 2.393, "O#9": 2.404}, "principal_axes": [{"axis": "-0.42 -0.32 0.85", "force_constant_eV/Å²": 48.2, "own_wavenumber_cm⁻¹": 905, "quartiles_cm⁻¹": [290, 470, 610]}, {"axis": "0.49 0.71 0.50", "force_constant_eV/Å²": 18.4, "own_wavenumber_cm⁻¹": 560, "quartiles_cm⁻¹": [390, 500, 620]}, {"axis": "-0.76 0.63 -0.14", "force_constant_eV/Å²": 11.3, "own_wavenumber_cm⁻¹": 439, "quartiles_cm⁻¹": [320, 390, 490]}]}], "bonds_by_method_Å": {"H#2···O#3": {"r²SCAN": 1.605, "HSE06": 1.623, "PBEsol": 1.542, "RPBE": 1.574}, "O#1–H#2": {"r²SCAN": 0.985, "HSE06": 0.979, "PBEsol": 1.012, "RPBE": 0.996}}, "host_crystal": {"primitive_cell_Å": ["0.0000 5.0511 0.0000", "-0.0077 0.0000 5.0781", "5.2654 0.0000 -0.0080"], "supercell_matrices": {"96 sites": [[0, 0, 2], [1, 2, 0], [-2, 0, 1]]}}, "run_times": ["r²SCAN relaxation, force constants and local modes, in VASP, in the small cell (98 atoms): 8,057 s on 16 vCPUs (AMD EPYC).", "HSE06 relaxation and displacements, in VASP, in the small cell (98 atoms): 9,041 s on 32 vCPUs (Intel Xeon).", "PBEsol relaxation and displacements, in VASP, in the small cell (98 atoms): 1,496 s on 16 vCPUs (AMD EPYC).", "RPBE relaxation and displacements, in VASP, in the small cell (98 atoms): 1,916 s on 16 vCPUs (AMD EPYC).", "r²SCAN single point at another spin, in VASP, in the small cell (98 atoms): 530 s on 16 vCPUs (AMD EPYC)."]}